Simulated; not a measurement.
{"material": "Fm-3m Mg₂Si(111) on Pnma Sb₂S₃(100)", "family": "junctions of semiconductors and insulators", "design": {"substrate": "Sb2S3", "film": "Mg2Si", "fit": 1}, "method": "One abrupt interface between two stoichiometric slabs in vacuum, at 0 K, with the film strained to the substrate. Indices are on the axes of each space group's standard setting. Each crystal was relaxed beforehand in r²SCAN+rVV10 in VASP. The learned potential PET-MAD ranked its faces and endings, and with D3 chose the arrangement, and but for magnetic metals and some other magnets set the film's thinning and inner displacements and each slab's far face, which DFT holds as they are. r²SCAN+rVV10 in our DFT code (PAW, 480 eV, dipole correction) relaxed up to 6 Å on each side of the interface, and the same atoms of each slab alone, for up to three pairs of endings. The values are those of the pair with the highest work of separation less the cost of its two cuts, which is the potential's less what the bare slabs gain in DFT. Band edges are those of the unstrained bulk crystals in HSE06, plus any spin–orbit shift from r²SCAN in VASP, lined up by the atoms' potentials in each slab's middle, and followed to the interface along any field there.", "check_against_measurements": {"summary": "The valence offsets were compared with published measurements on 103 pairs, whatever face was measured, and the conduction offsets on 40, many of them derived from measured gaps. They were 0.91 and 0.93 eV off (root mean square). Half of the valence offsets were within 0.38 eV, but 19 missed by over 1 eV, and the worst by 3.9 eV. Sorted afterwards, those with a face that is said to be made neutral by a partly filled plane, or with a warning of a field, did no better than predicting no change, and those with a gap of over 6 eV were about 1.2 eV off. The work and the dipole are unchecked. About a fifth of the library was added after this comparison: most of its magnets, ordered alloys and semimetals, every crystal of over 24 atoms, and those with Pr, Nd or a noble gas.", "properties": {"valence offset": {"bar": "missed, with a mean error in a change of 0.92 eV, against a bar of 0.35 and 1.76 for predicting no change", "least_change_taken_as_resolved": "0.95 eV"}, "conduction offset": {"bar": "missed, with a mean error in a change of 0.70 eV, against a bar of 0.35 and 1.42 for predicting no change", "least_change_taken_as_resolved": "0.95 eV"}}}, "known_limit": "Our DFT code often warns that a k-mesh, which is shifted off Γ, lacks the crystal's symmetry. For 107 bulk crystals with that warning, the HSE06 gaps were within 0.1 eV of VASP's. Its effect on the slabs is untested.", "warnings": ["Nothing tests how far the two crystals would react in time, or whether this interface could be grown. Other faces, endings or oxygen contents can give very different values."], "caution": "Some of these results are doubtful; see the notes after them.", "substrate": {"formula": "Sb2S3", "space_group": "Pnma", "lattice_lengths_A": [11.443, 3.839, 11.22], "face": "(100)", "cells_in_the_ending": 1, "outer_planes_before_relaxing": "S, SbS at 0.8 Å, SbS at 1.9 Å, SbS at 2.8 Å", "on_the_relaxed_bare_face": "each element's outermost atom lies at a depth of 0.0 Å for S and 0.7 Å for Sb", "hse06_gap_eV": 1.78, "r2scan_rvv10_gap_without_spin_orbit_coupling_eV": 1.47, "spin_orbit_coupling_included": true, "bare_ionisation_energy_eV": 5.78, "bare_electron_affinity_eV": 4.0}, "film": {"formula": "Mg2Si", "space_group": "Fm-3m", "lattice_lengths_A": [6.322, 6.322, 6.322], "face": "(111)", "cells_in_the_ending": 1, "outer_planes_before_relaxing": "Mg, Si at 0.9 Å, Mg at 1.8 Å", "on_the_relaxed_bare_face": "each element's outermost atom lies at a depth of 0.0 Å for Mg and 0.7 Å for Si", "note": "The lattice lengths are the unstrained crystal's, and the bare levels the strained film's.", "hse06_gap_eV": 0.54, "r2scan_rvv10_gap_without_spin_orbit_coupling_eV": 0.4, "spin_orbit_coupling_included": false, "bare_ionisation_energy_eV": 3.38, "bare_electron_affinity_eV": 2.84}, "fit": "5 cells of Mg₂Si(111) on 2 of Sb₂S₃(100), with [1-21] along [010], in 86.1 Å² and 185 atoms; the film is strained by +0.4% and −0.8% in the plane and +0.2% along its normal", "values": {"valence_offset_eV": 1.46, "conduction_offset_eV": 0.21, "work_of_separation_J_per_m2": 0.5, "shortest_distance_across_A": 2.47, "interface_dipole_eV": -0.94, "alignment": "staggered (type II), with the lower conduction edge in Sb₂S₃ and the higher valence edge in Mg₂Si"}, "standard_errors": {}, "definitions": {"valence_offset_eV": "The film's valence edge less the substrate's.", "conduction_offset_eV": "The film's conduction edge less the substrate's.", "work_of_separation_J_per_m2": "The energy to part the interface into two relaxed slabs, with the film still strained.", "shortest_distance_across_A": "The shortest distance between an atom of the substrate and one of the film.", "interface_dipole_eV": "How far joining raises the film's levels against the substrate's, from where a common vacuum level puts them."}, "search": ["the learned potential PET-MAD, with D3's dispersion, relaxed 32 placings, and has a work of separation of 0.68 J/m² for this one", "Sb₂S₃ ends, before relaxing and in one cell of its face, in S, SbS at 0.8 Å, SbS at 1.9 Å, SbS at 2.8 Å", "Mg₂Si ends, before relaxing and in one cell of its face, in Mg, Si at 0.9 Å, Mg at 1.8 Å"], "other_endings": [], "bonding": "shortest distance across 2.47 Å (Mg–S, the film's atom first); contacts within 1.17 times their covalent radii and 0.7 Å of both atoms' shortest: Mg–S 3.5 per nm² at 2.47–2.54 Å, Si–Sb 1.2 per nm² at 2.74 Å, Mg–Sb 1.2 per nm² at 2.96 Å", "structure": {"cell_A": [[-7.678, 0.0, 0.0], [-3.839, -11.22, 0.0], [0.0, 0.0, 60.48]], "symbols": "S Sb S S Sb Sb S S Sb S S Sb S S Sb Sb S S Sb S S Sb S S Sb Sb S S Sb S S Sb S S Sb Sb S S Sb S S Sb S S Sb Sb S S Sb S S Sb S S Sb Sb S S Sb S S Sb S S Sb Sb S S Sb S S Sb S S Sb Sb S S Sb S Mg Si Mg Mg Si Mg Mg Si Mg Mg Si Mg Mg Si Mg Mg Si Mg Mg Si Mg Mg Si Mg Mg Si Mg Mg Si Mg Mg Si Mg Mg Si Mg Mg Si Mg Mg Si Mg Mg Si Mg Mg Si Mg Mg Si Mg Mg Si Mg Mg Si Mg Mg Si Mg Mg Si Mg Mg Si Mg Mg Si Mg Mg Si Mg Mg Si Mg Mg Si Mg Mg Si Mg Mg Si Mg Mg Si Mg Mg Si Mg Mg Si Mg Mg Si Mg Mg Si Mg Mg Si Mg Mg Si Mg", "substrate_atoms": 80, "positions_from_the_learned_potential_A": [[-6.73, -9.14, 6.55], [-4.81, -10.79, 7.23], [-4.81, -6.27, 7.29], [-6.72, -1.45, 8.36], [-6.73, -7.39, 8.47], [-4.8, -3.62, 9.22], [-4.8, -9.91, 9.51], [-6.72, -4.97, 10.26], [-6.73, -0.42, 10.6], [-4.8, -2.2, 11.27], [-6.72, -7.75, 12.28], [-4.8, -6.0, 12.93], [-4.8, -10.54, 13.2], [-6.72, -4.24, 14.05], [-6.72, -9.27, 14.29], [-4.8, -1.95, 14.95], [-4.8, -6.98, 15.19], [-6.72, -0.68, 16.04], [-6.72, -5.22, 16.31], [-4.8, -3.47, 16.97], [-6.72, -9.08, 18.0], [-4.8, -10.83, 18.65], [-4.8, -6.29, 18.92], [-6.72, -1.37, 19.77], [-6.72, -7.56, 20.01], [-4.8, -3.66, 20.67], [-4.8, -9.85, 20.92], [-6.72, -4.93, 21.76], [-6.72, -0.39, 22.04], [-4.8, -2.14, 22.69], [-6.68, -7.83, 23.66], [-4.82, -6.15, 24.14], [-4.78, -10.53, 24.76], [-6.8, -4.02, 25.48], [-6.7, -9.2, 25.8], [-4.65, -1.5, 26.49], [-4.87, -6.89, 26.6], [-6.8, -0.8, 27.57], [-6.69, -5.19, 27.76], [-4.69, -3.56, 28.23], [-10.57, -9.14, 6.55], [-8.65, -10.79, 7.23], [-8.65, -6.27, 7.29], [-2.88, -1.45, 8.36], [-2.89, -7.39, 8.47], [-8.64, -3.62, 9.22], [-8.64, -9.91, 9.51], [-2.88, -4.97, 10.26], [-2.89, -0.42, 10.6], [-0.97, -2.2, 11.27], [-2.88, -7.75, 12.28], [-8.64, -6.0, 12.93], [-8.64, -10.54, 13.2], [-2.88, -4.24, 14.05], [-10.56, -9.27, 14.29], [-0.96, -1.95, 14.95], [-8.64, -6.98, 15.19], [-2.88, -0.68, 16.04], [-2.88, -5.22, 16.31], [-8.64, -3.47, 16.97], [-10.56, -9.08, 18.0], [-8.64, -10.83, 18.65], [-8.64, -6.29, 18.92], [-2.88, -1.37, 19.77], [-2.88, -7.56, 20.01], [-8.64, -3.66, 20.67], [-8.64, -9.85, 20.92], [-2.88, -4.93, 21.76], [-2.88, -0.39, 22.04], [-0.96, -2.14, 22.69], [-2.88, -7.76, 23.77], [-8.67, -5.86, 24.3], [-8.68, -10.47, 24.74], [-2.82, -4.3, 25.35], [-10.61, -9.27, 25.84], [-0.78, -2.2, 26.18], [-8.52, -6.93, 26.58], [-3.11, -0.2, 27.82], [-2.86, -5.36, 27.6], [-8.65, -3.49, 28.32], [-8.9, -3.99, 53.93], [-6.34, -3.99, 53.25], [-7.62, -6.23, 52.26], [-6.35, -3.99, 50.48], [-7.62, -6.23, 49.54], [-8.9, -3.99, 48.65], [-7.63, -6.23, 46.82], [-8.9, -3.99, 45.91], [-6.34, -3.99, 44.99], [-8.91, -3.99, 43.16], [-6.34, -3.99, 42.25], [-7.62, -6.23, 41.33], [-6.35, -3.99, 39.5], [-7.62, -6.23, 38.59], [-8.9, -3.99, 37.67], [-7.63, -6.23, 35.84], [-8.92, -4.0, 34.99], [-6.35, -3.99, 34.04], [-8.9, -3.92, 32.22], [-6.38, -3.98, 31.4], [-7.59, -6.23, 30.53], [-5.06, -6.23, 53.93], [-2.5, -6.23, 53.25], [-3.78, -8.48, 52.26], [-2.51, -6.23, 50.48], [-3.78, -8.48, 49.54], [-5.06, -6.23, 48.65], [-3.79, -8.48, 46.82], [-5.06, -6.23, 45.91], [-2.5, -6.23, 44.99], [-5.07, -6.23, 43.16], [-2.5, -6.23, 42.25], [-3.78, -8.48, 41.33], [-2.51, -6.23, 39.5], [-3.78, -8.48, 38.59], [-5.06, -6.23, 37.67], [-3.79, -8.48, 35.84], [-5.05, -6.24, 34.96], [-2.49, -6.24, 33.97], [-5.07, -6.21, 32.19], [-2.51, -6.22, 31.21], [-3.78, -8.49, 30.52], [-5.06, -10.72, 53.93], [-10.18, -10.72, 53.25], [-7.62, -1.75, 52.26], [-10.19, -10.72, 50.48], [-7.62, -1.75, 49.54], [-5.06, -10.72, 48.65], [-7.63, -1.75, 46.82], [-5.06, -10.72, 45.91], [-10.18, -10.72, 44.99], [-5.07, -10.72, 43.16], [-10.18, -10.72, 42.25], [-7.62, -1.75, 41.33], [-10.19, -10.72, 39.5], [-7.62, -1.75, 38.59], [-5.06, -10.72, 37.67], [-7.63, -1.75, 35.84], [-5.06, -10.71, 34.96], [-10.19, -10.7, 33.96], [-5.07, -10.78, 32.14], [-10.18, -10.73, 31.22], [-7.62, -1.79, 30.11], [-8.9, -8.48, 53.93], [-6.34, -8.48, 53.25], [-7.62, -10.72, 52.26], [-6.35, -8.48, 50.48], [-7.62, -10.72, 49.54], [-8.9, -8.48, 48.65], [-7.63, -10.72, 46.82], [-8.9, -8.48, 45.91], [-6.34, -8.48, 44.99], [-8.91, -8.48, 43.16], [-6.34, -8.48, 42.25], [-7.62, -10.72, 41.33], [-6.35, -8.48, 39.5], [-7.62, -10.72, 38.59], [-8.9, -8.48, 37.67], [-7.63, -10.72, 35.84], [-8.89, -8.48, 34.94], [-6.33, -8.48, 33.96], [-8.87, -8.54, 32.13], [-6.34, -8.5, 31.2], [-7.61, -10.85, 30.18], [-5.06, -1.74, 53.93], [-2.5, -1.75, 53.25], [-3.78, -3.99, 52.26], [-2.51, -1.75, 50.48], [-3.78, -3.99, 49.54], [-5.06, -1.75, 48.65], [-3.79, -3.99, 46.82], [-5.06, -1.75, 45.91], [-2.5, -1.75, 44.99], [-5.07, -1.75, 43.16], [-2.5, -1.75, 42.25], [-3.78, -3.99, 41.33], [-2.51, -1.75, 39.5], [-3.78, -3.99, 38.59], [-5.06, -1.75, 37.67], [-3.79, -3.99, 35.84], [-5.08, -1.73, 34.97], [-2.52, -1.74, 34.02], [-5.1, -1.7, 32.2], [-2.5, -1.74, 31.38], [-3.83, -3.88, 30.54]], "relaxed_positions_A": [[-6.73, -9.14, 6.55], [-4.81, -10.79, 7.23], [-4.81, -6.27, 7.29], [-6.72, -1.45, 8.36], [-6.73, -7.39, 8.47], [-4.8, -3.62, 9.22], [-4.8, -9.91, 9.51], [-6.72, -4.97, 10.26], [-6.73, -0.42, 10.6], [-4.8, -2.2, 11.27], [-6.72, -7.75, 12.28], [-4.8, -6.0, 12.93], [-4.8, -10.54, 13.2], [-6.72, -4.24, 14.05], [-6.72, -9.27, 14.29], [-4.8, -1.95, 14.95], [-4.8, -6.98, 15.19], [-6.72, -0.68, 16.04], [-6.72, -5.22, 16.31], [-4.8, -3.47, 16.97], [-6.72, -9.08, 18.0], [-4.8, -10.83, 18.65], [-4.8, -6.29, 18.92], [-6.72, -1.37, 19.77], [-6.72, -7.56, 20.01], [-4.8, -3.66, 20.67], [-4.8, -9.85, 20.92], [-6.72, -4.93, 21.76], [-6.72, -0.39, 22.04], [-4.8, -2.14, 22.69], [-6.61, -7.73, 23.71], [-4.66, -6.17, 24.27], [-4.75, -10.52, 24.68], [-6.76, -3.95, 25.51], [-6.63, -9.23, 25.75], [-4.6, -1.44, 26.39], [-4.72, -6.99, 26.65], [-6.7, -0.7, 27.43], [-6.61, -4.75, 28.65], [-4.57, -3.42, 28.3], [-10.57, -9.14, 6.55], [-8.65, -10.79, 7.23], [-8.65, -6.27, 7.29], [-2.88, -1.45, 8.36], [-2.89, -7.39, 8.47], [-8.64, -3.62, 9.22], [-8.64, -9.91, 9.51], [-2.88, -4.97, 10.26], [-2.89, -0.42, 10.6], [-0.97, -2.2, 11.27], [-2.88, -7.75, 12.28], [-8.64, -6.0, 12.93], [-8.64, -10.54, 13.2], [-2.88, -4.24, 14.05], [-10.56, -9.27, 14.29], [-0.96, -1.95, 14.95], [-8.64, -6.98, 15.19], [-2.88, -0.68, 16.04], [-2.88, -5.22, 16.31], [-8.64, -3.47, 16.97], [-10.56, -9.08, 18.0], [-8.64, -10.83, 18.65], [-8.64, -6.29, 18.92], [-2.88, -1.37, 19.77], [-2.88, -7.56, 20.01], [-8.64, -3.66, 20.67], [-8.64, -9.85, 20.92], [-2.88, -4.93, 21.76], [-2.88, -0.39, 22.04], [-0.96, -2.14, 22.69], [-2.8, -7.75, 23.68], [-8.46, -5.68, 24.48], [-8.57, -10.48, 24.64], [-2.77, -4.26, 25.43], [-10.53, -9.17, 25.74], [-0.69, -2.2, 26.19], [-8.54, -6.99, 26.61], [-3.07, -0.19, 27.8], [-2.81, -5.53, 27.57], [-8.62, -3.26, 28.48], [-8.97, -4.08, 53.98], [-6.41, -4.08, 53.3], [-7.69, -6.32, 52.31], [-6.42, -4.08, 50.53], [-7.7, -6.32, 49.59], [-8.97, -4.08, 48.7], [-7.7, -6.32, 46.87], [-8.97, -4.08, 45.96], [-6.41, -4.08, 45.04], [-8.98, -4.08, 43.21], [-6.42, -4.08, 42.3], [-7.69, -6.32, 41.38], [-6.42, -4.08, 39.55], [-7.69, -6.32, 38.64], [-8.97, -4.08, 37.72], [-7.7, -6.32, 35.89], [-8.97, -4.09, 34.98], [-6.41, -4.1, 34.12], [-8.99, -4.0, 32.26], [-6.44, -4.09, 31.31], [-7.74, -6.46, 30.78], [-5.13, -6.32, 53.98], [-2.57, -6.32, 53.3], [-3.85, -8.56, 52.31], [-2.58, -6.32, 50.53], [-3.86, -8.56, 49.59], [-5.13, -6.32, 48.7], [-3.86, -8.57, 46.87], [-5.14, -6.32, 45.96], [-2.57, -6.32, 45.04], [-5.14, -6.32, 43.21], [-2.58, -6.32, 42.3], [-3.85, -8.56, 41.38], [-2.58, -6.32, 39.55], [-3.86, -8.57, 38.64], [-5.13, -6.32, 37.72], [-3.86, -8.57, 35.89], [-5.12, -6.32, 34.96], [-2.55, -6.34, 34.02], [-5.1, -6.36, 32.21], [-2.6, -6.32, 31.21], [-3.86, -8.61, 30.48], [-5.13, -10.81, 53.98], [-10.25, -10.81, 53.3], [-7.69, -1.83, 52.31], [-10.26, -10.81, 50.53], [-7.7, -1.83, 49.59], [-5.13, -10.81, 48.7], [-7.7, -1.83, 46.87], [-5.14, -10.81, 45.96], [-10.25, -10.81, 45.04], [-5.14, -10.81, 43.21], [-10.25, -10.81, 42.3], [-7.69, -1.83, 41.38], [-10.26, -10.81, 39.55], [-7.69, -1.83, 38.64], [-5.13, -10.81, 37.72], [-7.7, -1.83, 35.89], [-5.13, -10.79, 35.01], [-10.28, -10.81, 34.04], [-5.15, -10.82, 32.26], [-10.26, -10.81, 31.22], [-7.79, -1.71, 30.31], [-8.97, -8.56, 53.98], [-6.41, -8.56, 53.3], [-7.69, -10.81, 52.31], [-6.42, -8.57, 50.53], [-7.7, -10.81, 49.59], [-8.97, -8.56, 48.7], [-7.7, -10.81, 46.87], [-8.97, -8.57, 45.96], [-6.41, -8.56, 45.04], [-8.98, -8.57, 43.21], [-6.42, -8.57, 42.3], [-7.69, -10.81, 41.38], [-6.42, -8.57, 39.55], [-7.69, -10.81, 38.64], [-8.97, -8.56, 37.72], [-7.7, -10.81, 35.89], [-8.97, -8.57, 34.96], [-6.41, -8.57, 34.03], [-8.97, -8.71, 32.21], [-6.4, -8.63, 31.26], [-7.65, -10.91, 30.17], [-5.13, -1.83, 53.98], [-2.57, -1.83, 53.3], [-3.85, -4.08, 52.31], [-2.58, -1.83, 50.53], [-3.86, -4.08, 49.59], [-5.13, -1.83, 48.7], [-3.86, -4.08, 46.87], [-5.14, -1.83, 45.96], [-2.57, -1.83, 45.04], [-5.14, -1.83, 43.21], [-2.58, -1.83, 42.3], [-3.85, -4.08, 41.38], [-2.58, -1.83, 39.55], [-3.86, -4.08, 38.64], [-5.13, -1.83, 37.72], [-3.86, -4.08, 35.89], [-5.16, -1.84, 34.97], [-2.58, -1.81, 34.1], [-5.13, -1.72, 32.22], [-2.57, -1.78, 31.46], [-3.78, -3.92, 30.59]], "largest_force_eV_per_A": 0.032}, "notes_on_the_results": {"warnings": ["The crystals have begun to react or mix, and the values include that. These atoms have lost at least half of their shortest bonds to their own crystal, and are bonded to the other: 1 Sb of Sb₂S₃ (from S to Si)."]}, "run_times": ["structure search with the learned potential PET-MAD and D3 (185 atoms): 306 s on 16 vCPUs (AMD EPYC).", "r²SCAN+rVV10 potentials and edges of a bulk crystal in our DFT code, 2 runs (3 to 20 atoms): 5 to 6 s each on 16 vCPUs (AMD EPYC).", "HSE06 band edges of a bulk crystal in our DFT code, 2 runs (3 to 20 atoms): 7 to 18 s each on 16 vCPUs (AMD EPYC).", "r²SCAN+rVV10 relaxation of a slab in our DFT code, 3 runs (80 to 185 atoms): 75 to 794 s each on 16 vCPUs (Intel Xeon).", "r²SCAN+rVV10 single point of a slab in our DFT code, 3 runs (80 to 185 atoms): 55 to 311 s each on 16 vCPUs (Intel Xeon)."]}